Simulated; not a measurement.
{"material": "I-42m Cu₂ZnGeS₄(110) on Pnma LaGaO₃(001)", "family": "junctions of semiconductors and insulators", "design": {"substrate": "LaGaO3", "film": "Cu2ZnGeS4", "fit": 1}, "method": "One abrupt interface between two stoichiometric slabs in vacuum, at 0 K, with the film strained to the substrate. Indices are on the axes of each space group's standard setting. Each crystal was relaxed beforehand in r²SCAN+rVV10 in VASP. The learned potential PET-MAD ranked its faces and endings, and with D3 chose the arrangement, and but for magnetic metals and some other magnets set the film's thinning and inner displacements and each slab's far face, which DFT holds as they are. r²SCAN+rVV10 in our DFT code (PAW, 480 eV, dipole correction) relaxed up to 6 Å on each side of the interface, and the same atoms of each slab alone, for up to three pairs of endings. The values are those of the pair with the highest work of separation less the cost of its two cuts, which is the potential's less what the bare slabs gain in DFT. Band edges are those of the unstrained bulk crystals in HSE06, plus any spin–orbit shift from r²SCAN in VASP, lined up by the atoms' potentials in each slab's middle, and followed to the interface along any field there.", "check_against_measurements": {"summary": "The valence offsets were compared with published measurements on 103 pairs, whatever face was measured, and the conduction offsets on 40, many of them derived from measured gaps. They were 0.91 and 0.93 eV off (root mean square). Half of the valence offsets were within 0.38 eV, but 19 missed by over 1 eV, and the worst by 3.9 eV. Sorted afterwards, those with a face that is said to be made neutral by a partly filled plane, or with a warning of a field, did no better than predicting no change, and those with a gap of over 6 eV were about 1.2 eV off. The work and the dipole are unchecked. About a fifth of the library was added after this comparison: most of its magnets, ordered alloys and semimetals, every crystal of over 24 atoms, and those with Pr, Nd or a noble gas.", "properties": {"valence offset": {"bar": "missed, with a mean error in a change of 0.92 eV, against a bar of 0.35 and 1.76 for predicting no change", "least_change_taken_as_resolved": "0.95 eV"}, "conduction offset": {"bar": "missed, with a mean error in a change of 0.70 eV, against a bar of 0.35 and 1.42 for predicting no change", "least_change_taken_as_resolved": "0.95 eV"}}}, "known_limit": "Our DFT code often warns that a k-mesh, which is shifted off Γ, lacks the crystal's symmetry. For 107 bulk crystals with that warning, the HSE06 gaps were within 0.1 eV of VASP's. Its effect on the slabs is untested.", "warnings": ["Nothing tests how far the two crystals would react in time, or whether this interface could be grown. Other faces, endings or oxygen contents can give very different values."], "caution": "Some of these results are doubtful; see the notes after them.", "substrate": {"formula": "LaGaO3", "space_group": "Pnma", "lattice_lengths_A": [5.491, 7.771, 5.51], "face": "(001)", "cells_in_the_ending": 1, "outer_planes_before_relaxing": "O₂, O at 0.9 Å, La₂Ga₂ at 1.2 Å, O at 1.6 Å (the cut goes through a plane of O₄, and leaves it partly filled, with O₂)", "on_the_relaxed_bare_face": "each element's outermost atom lies at a depth of 0.0 Å for O, 0.9 Å for La and 1.0 Å for Ga", "hse06_gap_eV": 5.5, "r2scan_rvv10_gap_without_spin_orbit_coupling_eV": 4.46, "spin_orbit_coupling_included": true, "bare_ionisation_energy_eV": 7.47, "bare_electron_affinity_eV": 1.97}, "film": {"formula": "Cu2ZnGeS4", "space_group": "I-42m", "lattice_lengths_A": [5.262, 5.262, 10.58], "face": "(110)", "cells_in_the_ending": 1, "outer_planes_before_relaxing": "CuS, ZnGeS₂ at 1.9 Å (the cut goes through a plane of Cu₂S₂, and leaves it partly filled, with CuS)", "on_the_relaxed_bare_face": "each element's outermost atom lies at a depth of 0.0 Å for S, 0.8 Å for Cu, 1.8 Å for Ge and 2.3 Å for Zn", "note": "The lattice lengths are the unstrained crystal's, and the bare levels the strained film's.", "hse06_gap_eV": 1.66, "r2scan_rvv10_gap_without_spin_orbit_coupling_eV": 0.8, "spin_orbit_coupling_included": true, "bare_ionisation_energy_eV": 6.16, "bare_electron_affinity_eV": 4.5}, "fit": "2 cells of Cu₂ZnGeS₄(110) on 2 of LaGaO₃(001), with [1-10] along [010], in 85.3 Å² and 236 atoms; the film is strained by +4.4% and +3.8% in the plane and −2.8% along its normal", "values": {"valence_offset_eV": 2.78, "conduction_offset_eV": -1.06, "work_of_separation_J_per_m2": 0.93, "shortest_distance_across_A": 1.96, "interface_dipole_eV": 1.47, "alignment": "straddling (type I), with the lower conduction edge in Cu₂ZnGeS₄ and the higher valence edge in Cu₂ZnGeS₄"}, "standard_errors": {}, "definitions": {"valence_offset_eV": "The film's valence edge less the substrate's.", "conduction_offset_eV": "The film's conduction edge less the substrate's.", "work_of_separation_J_per_m2": "The energy to part the interface into two relaxed slabs, with the film still strained.", "shortest_distance_across_A": "The shortest distance between an atom of the substrate and one of the film.", "interface_dipole_eV": "How far joining raises the film's levels against the substrate's, from where a common vacuum level puts them."}, "search": ["the learned potential PET-MAD, with D3's dispersion, relaxed 48 placings of 2 pairs of endings, and has a work of separation of 1.01 J/m² for this one", "LaGaO₃ ends, before relaxing and in one cell of its face, in O₂, O at 0.9 Å, La₂Ga₂ at 1.2 Å, O at 1.6 Å (the cut goes through a plane of O₄, and leaves it partly filled, with O₂)", "Cu₂ZnGeS₄ ends, before relaxing and in one cell of its face, in CuS, ZnGeS₂ at 1.9 Å (the cut goes through a plane of Cu₂S₂, and leaves it partly filled, with CuS)"], "other_endings": ["in the same DFT with LaGaO₃ ending in O₂, O at 1.1 Å, La₂Ga₂ at 1.5 Å, O at 1.9 Å (the cut goes through a plane of O₄, and leaves it partly filled, with O₂), which ranks 0.15 J/m² behind: valence offset +2.48 eV, conduction offset −1.36 eV, dipole +1.02 eV and work of separation 0.79 J/m², with a bare ionisation energy of 7.62 eV for LaGaO₃ and Ge–O nearest across (its joined cell's furthest atom, of Cu, moved 1.15 Å)"], "bonding": "shortest distance across 1.96 Å (Zn–O, the film's atom first); contacts within 1.17 times their covalent radii and 0.7 Å of both atoms' shortest: Zn–O 2.3 per nm² at 1.96–1.98 Å, Ge–O 2.3 per nm² at 1.97–1.99 Å, Cu–O 1.2 per nm² at 1.98 Å, S–Ga 2.3 per nm² at 2.30–2.34 Å, S–La 4.7 per nm² at 3.04–3.37 Å, Cu–La 1.2 per nm² at 3.71 Å", "structure": {"cell_A": [[0.0, 7.771, 0.0], [-10.982, 0.0, 0.0], [0.0, 0.0, 53.76]], "symbols": "O O O La Ga Ga La O O O O O O La Ga Ga La O O O O O O La Ga Ga La O O O O O O La Ga Ga La O O O O O O La Ga Ga La O O O O O O La Ga Ga La O O O O O O La Ga Ga La O O O O O O La Ga Ga La O O O O O O La Ga Ga La O O O O O O La Ga Ga La O O O O O O La Ga Ga La O O O O O O La Ga Ga La O O O O O O La Ga Ga La O O O O O O La Ga Ga La O O O Cu S Zn Ge S S S Cu Cu S Zn Ge S S S Cu Cu S Zn Ge S S S Cu Cu S Zn Ge S S S Cu Cu S Zn Ge S S S Cu Cu S Zn Ge S S S Cu Cu S Zn Ge S S S Cu Cu S Zn Ge S S S Cu Cu S Zn Ge S S S Cu Cu S Zn Ge S S S Cu Cu S Zn Ge S S S Cu Cu S Zn Ge S S S Cu", "substrate_atoms": 140, "positions_from_the_learned_potential_A": [[-0.95, 3.84, 6.54], [-0.94, 0.04, 6.54], [-3.0, 5.83, 7.15], [-5.44, 1.95, 7.46], [-2.55, 7.71, 7.55], [-2.55, 3.96, 7.55], [-0.01, 5.83, 7.47], [-2.86, 1.94, 7.61], [-4.21, 4.03, 8.7], [-4.21, 7.63, 8.7], [-1.54, 4.17, 9.15], [-1.54, 7.48, 9.15], [-0.12, 1.94, 9.88], [-2.89, 5.83, 10.24], [-5.48, 0.01, 10.26], [-5.48, 3.87, 10.26], [-2.67, 1.94, 10.23], [-5.37, 5.83, 10.6], [-3.98, 3.58, 11.5], [-3.98, 0.3, 11.5], [-1.23, 3.6, 11.79], [-1.23, 0.29, 11.79], [-2.7, 5.83, 12.64], [-5.37, 1.94, 12.99], [-2.75, 0.0, 13.02], [-2.75, 3.89, 13.02], [-0.12, 5.83, 13.05], [-2.8, 1.94, 13.4], [-4.26, 4.17, 14.25], [-4.26, 7.48, 14.25], [-1.52, 4.17, 14.54], [-1.52, 7.48, 14.54], [-0.05, 1.94, 15.4], [-2.87, 5.83, 15.75], [-5.49, 0.0, 15.78], [-5.49, 3.89, 15.78], [-2.62, 1.94, 15.81], [-5.44, 5.83, 16.16], [-3.97, 3.6, 17.01], [-3.97, 0.29, 17.01], [-1.23, 3.6, 17.3], [-1.23, 0.29, 17.3], [-2.7, 5.83, 18.15], [-5.37, 1.94, 18.5], [-2.75, 0.0, 18.53], [-2.75, 3.89, 18.53], [-0.12, 5.83, 18.56], [-2.8, 1.94, 18.91], [-4.25, 4.15, 19.77], [-4.27, 7.5, 19.75], [-1.51, 4.16, 20.05], [-1.51, 7.5, 20.06], [-0.08, 1.94, 20.96], [-2.86, 5.83, 21.23], [-5.48, 7.77, 21.29], [-5.47, 3.89, 21.32], [-2.59, 1.96, 21.28], [-5.35, 5.83, 21.68], [-3.93, 3.55, 22.49], [-3.95, 0.35, 22.43], [-1.21, 3.67, 22.86], [-1.17, 0.2, 22.91], [-2.72, 5.87, 23.64], [-5.47, 1.9, 24.19], [-2.85, 0.02, 23.92], [-2.82, 3.89, 24.0], [-0.09, 5.83, 24.11], [-2.59, 1.83, 24.49], [-4.5, 3.95, 25.08], [-4.3, 7.62, 25.13], [-6.44, 3.84, 6.54], [-6.43, 0.04, 6.54], [-8.49, 5.83, 7.15], [-10.93, 1.95, 7.46], [-8.04, 7.71, 7.55], [-8.04, 3.96, 7.55], [-5.51, 5.83, 7.47], [-8.35, 1.94, 7.61], [-9.7, 4.03, 8.7], [-9.7, 7.63, 8.7], [-7.03, 4.17, 9.15], [-7.03, 7.48, 9.15], [-5.61, 1.94, 9.88], [-8.38, 5.83, 10.24], [-10.97, 0.01, 10.26], [-10.97, 3.87, 10.26], [-8.16, 1.94, 10.23], [-10.86, 5.83, 10.6], [-9.47, 3.58, 11.5], [-9.47, 0.3, 11.5], [-6.72, 3.6, 11.79], [-6.72, 0.29, 11.79], [-8.19, 5.83, 12.64], [-10.86, 1.94, 12.99], [-8.24, 0.0, 13.02], [-8.24, 3.89, 13.02], [-5.61, 5.83, 13.05], [-8.29, 1.94, 13.4], [-9.76, 4.17, 14.25], [-9.76, 7.48, 14.25], [-7.01, 4.17, 14.54], [-7.01, 7.48, 14.54], [-5.54, 1.94, 15.4], [-8.36, 5.83, 15.75], [0.0, 0.0, 15.78], [0.0, 3.89, 15.78], [-8.11, 1.94, 15.81], [-10.93, 5.83, 16.16], [-9.46, 3.6, 17.01], [-9.46, 0.29, 17.01], [-6.72, 3.6, 17.3], [-6.72, 0.29, 17.3], [-8.19, 5.83, 18.15], [-10.86, 1.94, 18.5], [-8.24, 0.0, 18.53], [-8.24, 3.89, 18.53], [-5.61, 5.83, 18.56], [-8.29, 1.94, 18.91], [-9.77, 4.16, 19.73], [-9.76, 7.5, 19.76], [-7.0, 4.17, 20.08], [-6.99, 7.49, 20.06], [-5.61, 1.95, 20.94], [-8.37, 5.84, 21.23], [-0.0, 7.76, 21.29], [-0.01, 3.9, 21.27], [-8.07, 1.92, 21.31], [-10.92, 5.83, 21.66], [-9.44, 3.61, 22.39], [-9.42, 0.26, 22.44], [-6.63, 3.72, 22.94], [-6.66, 0.16, 22.88], [-8.2, 5.8, 23.66], [-10.79, 1.98, 23.99], [-8.3, 0.01, 24.0], [-8.31, 3.87, 23.89], [-5.58, 5.85, 24.11], [-8.13, 1.98, 24.2], [-9.76, 4.03, 25.1], [-10.0, 7.74, 25.07], [-1.43, 6.64, 46.41], [-2.92, 0.12, 47.22], [-9.95, 0.29, 44.88], [-4.04, 0.05, 45.38], [-0.05, 2.22, 45.39], [-10.83, 5.91, 45.2], [-2.72, 0.18, 43.51], [-1.37, 2.07, 43.51], [-1.44, 6.02, 43.46], [-8.17, 0.17, 43.42], [-4.13, 0.16, 41.65], [-9.61, 0.17, 41.65], [-10.95, 6.07, 41.65], [-10.96, 2.04, 41.65], [-8.18, 0.16, 39.89], [-1.42, 5.99, 39.84], [-1.42, 2.11, 39.84], [-2.69, 0.16, 39.8], [-9.62, 0.16, 38.03], [-4.12, 0.17, 38.03], [-10.95, 2.18, 38.03], [-10.96, 5.92, 38.03], [-2.69, 0.16, 36.27], [-1.42, 2.11, 36.22], [-1.42, 5.99, 36.22], [-8.18, 0.16, 36.18], [-4.13, 0.16, 34.42], [-9.61, 0.17, 34.42], [-10.95, 6.07, 34.42], [-10.96, 2.04, 34.42], [-8.18, 0.16, 32.66], [-1.42, 5.99, 32.61], [-1.42, 2.11, 32.61], [-2.69, 0.16, 32.56], [-9.65, 0.21, 30.82], [-4.09, 0.15, 30.76], [-10.96, 2.21, 30.81], [-10.94, 5.94, 30.83], [-2.67, 0.07, 28.96], [-1.43, 2.0, 28.99], [-1.46, 5.87, 29.09], [-8.24, 0.28, 29.05], [-9.75, 4.07, 27.05], [-9.51, 0.02, 26.95], [-10.91, 6.09, 27.31], [-10.79, 1.9, 27.29], [-7.37, 7.47, 26.13], [-7.38, 5.5, 27.22], [-6.92, 2.76, 46.41], [-8.41, 4.01, 47.22], [-4.46, 4.17, 44.88], [-9.53, 3.93, 45.38], [-5.54, 6.11, 45.39], [-5.34, 2.02, 45.2], [-8.21, 4.06, 43.51], [-6.86, 5.96, 43.51], [-6.93, 2.14, 43.46], [-2.68, 4.05, 43.42], [-9.62, 4.05, 41.65], [-4.12, 4.05, 41.65], [-5.46, 2.18, 41.65], [-5.47, 5.92, 41.65], [-2.69, 4.05, 39.89], [-6.91, 2.11, 39.84], [-6.91, 5.99, 39.84], [-8.18, 4.05, 39.8], [-4.13, 4.05, 38.03], [-9.61, 4.05, 38.03], [-5.46, 6.07, 38.03], [-5.47, 2.04, 38.03], [-8.18, 4.05, 36.27], [-6.91, 5.99, 36.22], [-6.91, 2.11, 36.22], [-2.69, 4.05, 36.18], [-9.62, 4.05, 34.42], [-4.12, 4.05, 34.42], [-5.46, 2.18, 34.42], [-5.47, 5.92, 34.42], [-2.69, 4.05, 32.66], [-6.91, 2.11, 32.61], [-6.91, 5.99, 32.61], [-8.18, 4.05, 32.56], [-4.09, 3.97, 30.77], [-9.62, 4.08, 30.77], [-5.37, 6.03, 30.9], [-5.45, 2.0, 30.81], [-8.12, 4.06, 28.89], [-7.13, 6.19, 29.55], [-6.84, 2.08, 28.97], [-2.65, 3.92, 29.02], [-4.19, 0.02, 27.09], [-3.95, 3.92, 26.96], [-5.33, 2.1, 27.21], [-5.17, 5.67, 27.5], [-1.85, 4.26, 26.07], [-1.7, 1.96, 26.22]], "relaxed_positions_A": [[-0.95, 3.84, 6.54], [-0.94, 0.04, 6.54], [-3.0, 5.83, 7.15], [-5.44, 1.95, 7.46], [-2.55, 7.71, 7.55], [-2.55, 3.96, 7.55], [-0.01, 5.83, 7.47], [-2.86, 1.94, 7.61], [-4.21, 4.03, 8.7], [-4.21, 7.63, 8.7], [-1.54, 4.17, 9.15], [-1.54, 7.48, 9.15], [-0.12, 1.94, 9.88], [-2.89, 5.83, 10.24], [-5.48, 0.01, 10.26], [-5.48, 3.87, 10.26], [-2.67, 1.94, 10.23], [-5.37, 5.83, 10.6], [-3.98, 3.58, 11.5], [-3.98, 0.3, 11.5], [-1.23, 3.6, 11.79], [-1.23, 0.29, 11.79], [-2.7, 5.83, 12.64], [-5.37, 1.94, 12.99], [-2.75, 0.0, 13.02], [-2.75, 3.89, 13.02], [-0.12, 5.83, 13.05], [-2.8, 1.94, 13.4], [-4.26, 4.17, 14.25], [-4.26, 7.48, 14.25], [-1.52, 4.17, 14.54], [-1.52, 7.48, 14.54], [-0.05, 1.94, 15.4], [-2.87, 5.83, 15.75], [-5.49, 0.0, 15.78], [-5.49, 3.89, 15.78], [-2.62, 1.94, 15.81], [-5.44, 5.83, 16.16], [-3.97, 3.6, 17.01], [-3.97, 0.29, 17.01], [-1.23, 3.6, 17.3], [-1.23, 0.29, 17.3], [-2.7, 5.83, 18.15], [-5.37, 1.94, 18.5], [-2.75, 0.0, 18.53], [-2.75, 3.89, 18.53], [-0.12, 5.83, 18.56], [-2.8, 1.94, 18.91], [-4.27, 4.15, 19.76], [-4.28, 7.5, 19.74], [-1.52, 4.16, 20.05], [-1.52, 7.49, 20.06], [-0.08, 1.93, 20.95], [-2.86, 5.82, 21.25], [-5.48, 7.77, 21.29], [-5.47, 3.89, 21.32], [-2.6, 1.96, 21.29], [-5.36, 5.83, 21.67], [-3.91, 3.57, 22.47], [-3.95, 0.34, 22.43], [-1.2, 3.67, 22.86], [-1.18, 0.21, 22.91], [-2.72, 5.87, 23.65], [-5.46, 1.89, 24.19], [-2.85, 0.02, 23.92], [-2.81, 3.87, 24.01], [-0.09, 5.82, 24.11], [-2.61, 1.84, 24.47], [-4.51, 3.94, 25.07], [-4.29, 7.62, 25.13], [-6.44, 3.84, 6.54], [-6.43, 0.04, 6.54], [-8.49, 5.83, 7.15], [-10.93, 1.95, 7.46], [-8.04, 7.71, 7.55], [-8.04, 3.96, 7.55], [-5.51, 5.83, 7.47], [-8.35, 1.94, 7.61], [-9.7, 4.03, 8.7], [-9.7, 7.63, 8.7], [-7.03, 4.17, 9.15], [-7.03, 7.48, 9.15], [-5.61, 1.94, 9.88], [-8.38, 5.83, 10.24], [-10.97, 0.01, 10.26], [-10.97, 3.87, 10.26], [-8.16, 1.94, 10.23], [-10.86, 5.83, 10.6], [-9.47, 3.58, 11.5], [-9.47, 0.3, 11.5], [-6.72, 3.6, 11.79], [-6.72, 0.29, 11.79], [-8.19, 5.83, 12.64], [-10.86, 1.94, 12.99], [-8.24, 0.0, 13.02], [-8.24, 3.89, 13.02], [-5.61, 5.83, 13.05], [-8.29, 1.94, 13.4], [-9.76, 4.17, 14.25], [-9.76, 7.48, 14.25], [-7.01, 4.17, 14.54], [-7.01, 7.48, 14.54], [-5.54, 1.94, 15.4], [-8.36, 5.83, 15.75], [0.0, 0.0, 15.78], [0.0, 3.89, 15.78], [-8.11, 1.94, 15.81], [-10.93, 5.83, 16.16], [-9.46, 3.6, 17.01], [-9.46, 0.29, 17.01], [-6.72, 3.6, 17.3], [-6.72, 0.29, 17.3], [-8.19, 5.83, 18.15], [-10.86, 1.94, 18.5], [-8.24, 0.0, 18.53], [-8.24, 3.89, 18.53], [-5.61, 5.83, 18.56], [-8.29, 1.94, 18.91], [-9.78, 4.16, 19.72], [-9.76, 7.5, 19.75], [-7.01, 4.17, 20.08], [-7.0, 7.49, 20.06], [-5.6, 1.96, 20.93], [-8.36, 5.84, 21.25], [0.0, 7.76, 21.3], [-0.01, 3.9, 21.27], [-8.07, 1.92, 21.32], [-10.92, 5.83, 21.66], [-9.43, 3.62, 22.38], [-9.42, 0.25, 22.44], [-6.63, 3.72, 22.93], [-6.67, 0.17, 22.86], [-8.19, 5.8, 23.67], [-10.79, 1.98, 24.01], [-8.29, 0.0, 24.01], [-8.32, 3.87, 23.9], [-5.55, 5.85, 24.11], [-8.14, 1.98, 24.18], [-9.75, 4.03, 25.11], [-9.99, 7.73, 25.07], [-1.46, 6.63, 46.44], [-2.96, 0.11, 47.25], [-9.98, 0.28, 44.92], [-4.07, 0.04, 45.41], [-0.08, 2.21, 45.42], [-10.86, 5.9, 45.23], [-2.75, 0.17, 43.54], [-1.4, 2.07, 43.54], [-1.47, 6.02, 43.5], [-8.21, 0.16, 43.45], [-4.16, 0.16, 41.68], [-9.64, 0.16, 41.68], [-10.98, 6.06, 41.68], [-10.99, 2.03, 41.68], [-8.22, 0.15, 39.92], [-1.45, 5.98, 39.87], [-1.45, 2.1, 39.87], [-2.72, 0.16, 39.83], [-9.65, 0.16, 38.07], [-4.15, 0.16, 38.07], [-10.98, 2.17, 38.06], [-10.99, 5.91, 38.06], [-2.73, 0.15, 36.3], [-1.45, 2.1, 36.26], [-1.45, 5.99, 36.25], [-8.22, 0.16, 36.21], [-4.16, 0.16, 34.45], [-9.64, 0.16, 34.45], [-10.98, 6.06, 34.45], [-10.99, 2.03, 34.45], [-8.22, 0.15, 32.69], [-1.45, 5.98, 32.64], [-1.45, 2.1, 32.64], [-2.72, 0.16, 32.6], [-9.69, 0.2, 30.85], [-4.12, 0.15, 30.79], [-11.0, 2.2, 30.84], [-10.98, 5.93, 30.86], [-2.7, 0.06, 28.98], [-1.44, 2.0, 29.0], [-1.46, 5.87, 29.1], [-8.26, 0.28, 29.08], [-9.77, 4.06, 27.07], [-9.51, 0.02, 26.98], [-10.93, 6.1, 27.32], [-10.82, 1.9, 27.28], [-7.37, 7.51, 26.15], [-7.46, 5.53, 27.28], [-6.95, 2.75, 46.44], [-8.45, 4.0, 47.25], [-4.49, 4.16, 44.92], [-9.56, 3.93, 45.41], [-5.58, 6.1, 45.42], [-5.37, 2.02, 45.23], [-8.24, 4.05, 43.54], [-6.89, 5.95, 43.54], [-6.96, 2.13, 43.5], [-2.71, 4.04, 43.45], [-9.65, 4.04, 41.68], [-4.15, 4.05, 41.68], [-5.49, 2.17, 41.68], [-5.5, 5.91, 41.68], [-2.73, 4.04, 39.92], [-6.94, 2.1, 39.87], [-6.94, 5.99, 39.87], [-8.22, 4.04, 39.83], [-4.16, 4.04, 38.07], [-9.64, 4.05, 38.07], [-5.49, 6.06, 38.06], [-5.5, 2.03, 38.06], [-8.22, 4.04, 36.3], [-6.94, 5.98, 36.26], [-6.94, 2.1, 36.25], [-2.72, 4.04, 36.21], [-9.65, 4.04, 34.45], [-4.15, 4.05, 34.45], [-5.49, 2.17, 34.45], [-5.5, 5.91, 34.45], [-2.73, 4.04, 32.69], [-6.94, 2.1, 32.64], [-6.94, 5.99, 32.64], [-8.22, 4.04, 32.6], [-4.12, 3.96, 30.8], [-9.65, 4.07, 30.79], [-5.4, 6.02, 30.92], [-5.48, 2.0, 30.85], [-8.13, 4.06, 28.91], [-7.16, 6.19, 29.6], [-6.84, 2.09, 29.0], [-2.68, 3.92, 29.04], [-4.23, 0.02, 27.1], [-3.96, 3.91, 26.98], [-5.36, 2.11, 27.22], [-5.22, 5.67, 27.45], [-1.86, 4.24, 26.08], [-1.78, 1.93, 26.27]], "largest_force_eV_per_A": 0.019}, "notes_on_the_results": {"warnings": ["LaGaO₃'s bare levels, and so the dipole, are those of its partly filled plane, and may be far from a real surface's. So may the line-up, where the crystals hardly bond.", "In the slab of Cu₂ZnGeS₄, the elements' potentials have shifted from the bulk's by amounts that differ by 0.29 eV, and their mean places its edges.", "Cu₂ZnGeS₄'s bare levels, and so the dipole, are those of its partly filled plane, and may be far from a real surface's. So may the line-up, where the crystals hardly bond.", "The joined cell has rearranged, moving an atom of Cu in Cu₂ZnGeS₄ by 2.0 Å, and another search could end elsewhere."]}, "run_times": ["structure search with the learned potential PET-MAD and D3 (236 atoms): 888 s on 16 vCPUs (AMD EPYC).", "r²SCAN+rVV10 potentials and edges of a bulk crystal in our DFT code, 2 runs (8 to 20 atoms): 6 to 7 s each on 16 vCPUs (AMD EPYC).", "HSE06 band edges of a bulk crystal in our DFT code (20 atoms): 12 s on 60 vCPUs (AMD EPYC).", "HSE06 band edges of a bulk crystal in our DFT code (8 atoms): 18 s on 16 vCPUs (AMD EPYC).", "r²SCAN+rVV10 relaxation of a slab in our DFT code, 5 runs (96 to 236 atoms): 117 to 2,499 s each on 16 vCPUs (Intel Xeon).", "r²SCAN+rVV10 single point of a slab in our DFT code, 5 runs (96 to 236 atoms): 79 to 804 s each on 16 vCPUs (AMD EPYC, Intel Xeon)."]}